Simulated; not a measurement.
{"series": "Thermal ALD from IrCp(CO)2 and O3", "what_changes": "the film or its face", "about": "These values are gathered from the members' own records, and the series may have further members that aren't given here. A pair of members is compared in the methods that have both. The methods disagree on it if two put it in opposite orders, each by more than any stated margin, and it's otherwise too close to tell if one is within that margin. Signs are counted likewise. A percentage is null where the mean size is within the margin. Agreement between methods doesn't show that they're right.", "quantities": [{"quantity": "the lowest temperature at which the film grows, limited or not, in K", "methods_and_checks": ["Our own mean-field simulations of thermal ALD on one face of the film, every 25 °C from 50 to 650 °C, with rate constants from plane-wave DFT: rev-vdW-DF2's structures and vibrations, and each functional's single points. Doses are 10 Pa of the precursor for 2 s and 100 Pa of each co-reactant for 10 s. optB88-vdW is close kin to rev-vdW-DF2, and RPBE has no dispersion, which can give a molecule a false barrier to landing. The model has only the film's own surface and buries free carbon only where a quantity says so, so it can miss the decomposition that ends a real window. It assumes that by-products never return, so that an uphill cycle can run, that a dose of Si or B limits itself, and that just one layer of a compound film can react in a cycle, and mixes freely. It also assumes that H and a co-reactant's own species don't crowd the precursor's, though in DFT's layers they do. Many windows rest on that, so a note gives rev-vdW-DF2's value with shared crowding where it differs. Each cycle has its own list of steps, whose choice can change a carbon-bearing precursor's growth hundreds of times, and decide whether there is any. A full layer can jam, since a step's products need their whole size in it, which can give a false lack of growth. Growth can be very sensitive to those sizes: making one residue 7% smaller cut one cycle's a hundredfold, and giving fragments that differ only in H their own sizes, in place of one, moved some onsets by over 200 K, in several functionals alike. Growth counts as the film's where it's near its composition, the precursor doesn't go on depositing with its residues, and no one foreign solid stays favoured, with over one atom a nm² of its foreign elements on the face, through all the doses (in unlimited growth, the precursor's) of the last cycle, or of most of the last ones where they swing. One usually is after some dose, so a real film may be impure. Growth doesn't count as self-limited where a longer dose of the precursor, or of a co-reactant with Al or Zn, was found to raise the deposit steeply, to several layers. All four functionals put every checked deposition from a halide, a carbonyl or RuO4 too far uphill, by about half of its enthalpy's mean size, so a lack of growth, or etching, may be false even where they agree. This model missed our pass mark against published processes (70% of each outcome right, and temperatures within 50 K, better than guessing their median and 75% in order). So did an earlier version, whose cases guided its changes. It ran at its own doses, on flat faces, and is fitted to no case, but wasn't built blind to any. Growth counted, self-limited or not, at any temperature that the paper tried, unless one foreign solid stayed favoured. The figures are rev-vdW-DF2's. Its new cases are too few for a pass. Of 6 processes that grew the metal, it grew it in 3, but all of those are just old cases with one more dose. In 6 that grew an oxide or a nitride, it grew no metal, but nothing else either. For 7 precursors, its temperatures of decomposition were a mean 219 K from the published ones (42% of the absolute temperature; +162 K with its sign), or 120 K (23%; +40 K) if their carbon can become graphite, against 85 K for guessing their median. Many of the published ones are only upper bounds, and one is disputed. On the old cases, which are no test of the changes, it grew the metal in 19 of the 24 that did (RPBE in 4, and rev-vdW-DF2 in 2 if every adsorbate crowds every other), and wrongly in 3 of the 11 that didn't. It was off by 78 K (16%; +58 K) in 18 lowest reported temperatures of growth, against 47 K for guessing, and by 267 K (50%; +255 K) in 8 of decomposition, or 126 K (24%; +37 K) with graphite, against 86 K. Temperatures outside 50 to 650 °C count as those ends, and without graphite 9 of the 15 precursors didn't decompose below 650 °C. Most of the processes that grew the metal burn the ligands of Ru, Rh or Ir, and none confirms the model's growth from a chloride, or of a silicide or an aluminide. The model also missed our pass mark on published processes for Co, Cu, Ni, Pt, W and four nitrides, with no silicide or aluminide among them. They were listed beforehand, but the model was then changed after runs on closely related cycles, and a few weren't calculated. In rev-vdW-DF2 it grew the metal in 13 of 15 that did (7 if every adsorbate crowds every other, and 4 in RPBE), though two of those were only a Cu precursor's own decomposition. The count stayed at 13 until more of nitrogen's steps were added, which made it 14, but that came after these results had been seen, so the gain is no test. It grew the metal in just 2 of 12 more that had been set aside as poorer tests. It grew a conducting nitride in 2 of 10 that did, and only from 450 °C. Of 28 that gave an oxide, another nitride or nothing, it wrongly grew the conductor in 11 (4 with that crowding), and nothing in 14. With O₂ or O₃ as the only co-reactant, all 12 processes of Co, Cu, Ni and W really gave oxides, but it gave the metal in 7. It was off by a mean 122 K (23% of the absolute temperature; +89 K with its sign) in 11 lowest reported temperatures of growth, most of all on the nitrides, against 79 K for guessing their median. In 11 temperatures of decomposition, many only bounds and none on Cu or Ni, it was off by 264 K (51%; +264 K), or 135 K (26%; +84 K) with graphite, against 66 K. Those figures count as 650 °C the 2 that didn't grow below that, and the 7 that didn't decompose (1 with graphite)."], "members": [{"member": "Ir(100)", "note": "None up to 923 K in RPBE. With shared crowding, none. The cycles already deposit from 323 K in rev-vdW-DF2 (solid IrO2), and only the favouring of that solid keeps this from counting. How much of it would form wasn't calculated. At 225 °C rev-vdW-DF2 favours solid C after IrCp(CO)2, by 1.08 eV an atom; and IrO2 after O3, by 0.49 eV an atom. The model keeps such atoms on top, for another dose to remove, so a real film may be less pure, or that solid. As the precursor lands, a ligand already lets go of much of its hold on the metal, so its binding includes that, and its first barriers aren't those of the whole molecule. Whether a search finds such a form is partly chance, and can make similar precursors' binding differ by over 2 eV. The precursor's carbon has no sink in the model's main runs, so any that stays shuts the face, and limits the growth by assumption. A lack of deposition by the precursor alone, or a window's upper end, is therefore no sign that it's stable. In the other limit, if its carbon can also become graphite with no barrier, which may be too easy, the precursor alone first goes on depositing at 250 °C in rev-vdW-DF2. Only bare C atoms and chains become graphite, so any other fragments can jam the face, and delay that by over 100 K. IrO2 or IrO3 leaves as fast as its vapour pressure in the model allows at 325 to 650 °C in rev-vdW-DF2; 500 to 650 °C in r²SCAN+rVV10; 350 to 650 °C in optB88-vdW. That rate is an upper bound, and the pressure can be several powers of ten off, so any etching, onset or end of growth there is unsure. Up to 400 °C the film is etched as IrO3 in only some functionals (400 °C in rev-vdW-DF2; 50 to 400 °C in RPBE), so that may be their error. At 50 °C that gas's vapour pressure is about 1e-21 Pa in rev-vdW-DF2, 1e-30 Pa in r²SCAN+rVV10, 1e-22 Pa in optB88-vdW and 1e2 Pa in RPBE.", "rev-vdW-DF2": 348.0, "r²SCAN+rVV10": 373.0, "optB88-vdW": 348.0}, {"member": "Ir(111)", "note": "None up to 923 K in RPBE. With shared crowding, 673 K. At 350 °C rev-vdW-DF2 favours solid C after IrCp(CO)2, by 1.12 eV an atom; and IrO2 after O3, by 0.95 eV an atom. The model keeps such atoms on top, for another dose to remove, so a real film may be less pure, or that solid. As the precursor lands, a ligand already lets go of much of its hold on the metal, so its binding includes that, and its first barriers aren't those of the whole molecule. Whether a search finds such a form is partly chance, and can make similar precursors' binding differ by over 2 eV. The precursor's carbon has no sink in the model's main runs, so any that stays shuts the face, and limits the growth by assumption. A lack of deposition by the precursor alone, or a window's upper end, is therefore no sign that it's stable. In the other limit, if its carbon can also become graphite with no barrier, which may be too easy, the precursor alone first goes on depositing at 450 °C in rev-vdW-DF2. Only bare C atoms and chains become graphite, so any other fragments can jam the face, and delay that by over 100 K. IrO2 or IrO3 leaves as fast as its vapour pressure in the model allows at 325 to 350 and 425 to 650 °C in rev-vdW-DF2; 500 to 650 °C in r²SCAN+rVV10; 325 to 650 °C in optB88-vdW. That rate is an upper bound, and the pressure can be several powers of ten off, so any etching, onset or end of growth there is unsure. Up to 400 °C the film is etched as IrO3 in only some functionals (50 to 400 °C in RPBE), so that may be their error. At 50 °C that gas's vapour pressure is about 1e-21 Pa in rev-vdW-DF2, 1e-30 Pa in r²SCAN+rVV10, 1e-22 Pa in optB88-vdW and 1e2 Pa in RPBE. Near or below the simulated amounts of O*, DFT's layers rebuild the face or react, so their saturation is unsure, and a real face may go on reacting.", "rev-vdW-DF2": 548.0, "r²SCAN+rVV10": 573.0, "optB88-vdW": 573.0}, {"member": "Ir(211)", "note": "None up to 923 K in RPBE. With shared crowding, none. At 375 °C rev-vdW-DF2 favours solid C after IrCp(CO)2, by 0.92 eV an atom; and IrO2 after O3, by 0.92 eV an atom. The model keeps such atoms on top, for another dose to remove, so a real film may be less pure, or that solid. In the model all sites are alike, and each fragment and top has the best place that was found, so on this face every site can act as the step's edge, and the terraces have no paths of their own. As the precursor lands, a ligand already lets go of much of its hold on the metal, so its binding includes that, and its first barriers aren't those of the whole molecule. Whether a search finds such a form is partly chance, and can make similar precursors' binding differ by over 2 eV. The precursor's carbon has no sink in the model's main runs, so any that stays shuts the face, and limits the growth by assumption. A lack of deposition by the precursor alone, or a window's upper end, is therefore no sign that it's stable. In the other limit, if its carbon can also become graphite with no barrier, which may be too easy, the precursor alone first goes on depositing at 425 °C in rev-vdW-DF2. Only bare C atoms and chains become graphite, so any other fragments can jam the face, and delay that by over 100 K. IrO2 or IrO3 leaves as fast as its vapour pressure in the model allows at 325 and 400 to 650 °C in rev-vdW-DF2; 500 to 650 °C in r²SCAN+rVV10; 325 to 650 °C in optB88-vdW; 75 °C in RPBE. That rate is an upper bound, and the pressure can be several powers of ten off, so any etching, onset or end of growth there is unsure. At 225 to 250 °C in optB88-vdW the cycles don't settle, but swing, and their mean is given. Such swings need the model's uniform layer, and may not be real. Up to 400 °C the film is etched as IrO3 in only some functionals (50 to 400 °C in RPBE), so that may be their error. At 50 °C that gas's vapour pressure is about 1e-21 Pa in rev-vdW-DF2, 1e-30 Pa in r²SCAN+rVV10, 1e-22 Pa in optB88-vdW and 1e2 Pa in RPBE. In rev-vdW-DF2 at 50 to 100 and 175 to 475 °C the cycles leave over 1.5 units of adsorbed oxide on each nm². It's crowded by its footprint, a rough rule on which the growth can depend strongly. Near or below the simulated amounts of O*, DFT's layers rebuild the face or react, so their saturation is unsure, and a real face may go on reacting.", "rev-vdW-DF2": 598.0, "r²SCAN+rVV10": 673.0, "optB88-vdW": 523.0}], "agreement": {"margin": 25.0, "all methods": {"on_each_member's_sign": {"agree": 3, "disagree": 0}, "on_each_pair's_order": {"agree": 2, "disagree": 1}}, "r²SCAN+rVV10 against rev-vdW-DF2": {"on_each_member's_sign": {"agree": 3, "disagree": 0}, "on_each_pair's_order": {"agree": 3, "disagree": 0}, "mean_difference": 41.7, "mean_absolute_difference_as_percent_of_the_mean_size": 8.4, "mean_absolute_difference_in_changes_between_members_as_percent_of_their_mean_size": 20.0}, "optB88-vdW against rev-vdW-DF2": {"on_each_member's_sign": {"agree": 3, "disagree": 0}, "on_each_pair's_order": {"agree": 2, "disagree": 1}, "mean_difference": -16.7, "mean_absolute_difference_as_percent_of_the_mean_size": 6.7, "mean_absolute_difference_in_changes_between_members_as_percent_of_their_mean_size": 40.0}}}, {"quantity": "the lowest temperature at which the precursor by itself goes on depositing its metal, or a carbide, nitride, oxide or phosphide of it, in K", "methods_and_checks": ["Our own mean-field simulations of thermal ALD on one face of the film, every 25 °C from 50 to 650 °C, with rate constants from plane-wave DFT: rev-vdW-DF2's structures and vibrations, and each functional's single points. Doses are 10 Pa of the precursor for 2 s and 100 Pa of each co-reactant for 10 s. optB88-vdW is close kin to rev-vdW-DF2, and RPBE has no dispersion, which can give a molecule a false barrier to landing. The model has only the film's own surface and buries free carbon only where a quantity says so, so it can miss the decomposition that ends a real window. It assumes that by-products never return, so that an uphill cycle can run, that a dose of Si or B limits itself, and that just one layer of a compound film can react in a cycle, and mixes freely. It also assumes that H and a co-reactant's own species don't crowd the precursor's, though in DFT's layers they do. Many windows rest on that, so a note gives rev-vdW-DF2's value with shared crowding where it differs. Each cycle has its own list of steps, whose choice can change a carbon-bearing precursor's growth hundreds of times, and decide whether there is any. A full layer can jam, since a step's products need their whole size in it, which can give a false lack of growth. Growth can be very sensitive to those sizes: making one residue 7% smaller cut one cycle's a hundredfold, and giving fragments that differ only in H their own sizes, in place of one, moved some onsets by over 200 K, in several functionals alike. Growth counts as the film's where it's near its composition, the precursor doesn't go on depositing with its residues, and no one foreign solid stays favoured, with over one atom a nm² of its foreign elements on the face, through all the doses (in unlimited growth, the precursor's) of the last cycle, or of most of the last ones where they swing. One usually is after some dose, so a real film may be impure. Growth doesn't count as self-limited where a longer dose of the precursor, or of a co-reactant with Al or Zn, was found to raise the deposit steeply, to several layers. All four functionals put every checked deposition from a halide, a carbonyl or RuO4 too far uphill, by about half of its enthalpy's mean size, so a lack of growth, or etching, may be false even where they agree. This model missed our pass mark against published processes (70% of each outcome right, and temperatures within 50 K, better than guessing their median and 75% in order). So did an earlier version, whose cases guided its changes. It ran at its own doses, on flat faces, and is fitted to no case, but wasn't built blind to any. Growth counted, self-limited or not, at any temperature that the paper tried, unless one foreign solid stayed favoured. The figures are rev-vdW-DF2's. Its new cases are too few for a pass. Of 6 processes that grew the metal, it grew it in 3, but all of those are just old cases with one more dose. In 6 that grew an oxide or a nitride, it grew no metal, but nothing else either. For 7 precursors, its temperatures of decomposition were a mean 219 K from the published ones (42% of the absolute temperature; +162 K with its sign), or 120 K (23%; +40 K) if their carbon can become graphite, against 85 K for guessing their median. Many of the published ones are only upper bounds, and one is disputed. On the old cases, which are no test of the changes, it grew the metal in 19 of the 24 that did (RPBE in 4, and rev-vdW-DF2 in 2 if every adsorbate crowds every other), and wrongly in 3 of the 11 that didn't. It was off by 78 K (16%; +58 K) in 18 lowest reported temperatures of growth, against 47 K for guessing, and by 267 K (50%; +255 K) in 8 of decomposition, or 126 K (24%; +37 K) with graphite, against 86 K. Temperatures outside 50 to 650 °C count as those ends, and without graphite 9 of the 15 precursors didn't decompose below 650 °C. Most of the processes that grew the metal burn the ligands of Ru, Rh or Ir, and none confirms the model's growth from a chloride, or of a silicide or an aluminide. The model also missed our pass mark on published processes for Co, Cu, Ni, Pt, W and four nitrides, with no silicide or aluminide among them. They were listed beforehand, but the model was then changed after runs on closely related cycles, and a few weren't calculated. In rev-vdW-DF2 it grew the metal in 13 of 15 that did (7 if every adsorbate crowds every other, and 4 in RPBE), though two of those were only a Cu precursor's own decomposition. The count stayed at 13 until more of nitrogen's steps were added, which made it 14, but that came after these results had been seen, so the gain is no test. It grew the metal in just 2 of 12 more that had been set aside as poorer tests. It grew a conducting nitride in 2 of 10 that did, and only from 450 °C. Of 28 that gave an oxide, another nitride or nothing, it wrongly grew the conductor in 11 (4 with that crowding), and nothing in 14. With O₂ or O₃ as the only co-reactant, all 12 processes of Co, Cu, Ni and W really gave oxides, but it gave the metal in 7. It was off by a mean 122 K (23% of the absolute temperature; +89 K with its sign) in 11 lowest reported temperatures of growth, most of all on the nitrides, against 79 K for guessing their median. In 11 temperatures of decomposition, many only bounds and none on Cu or Ni, it was off by 264 K (51%; +264 K), or 135 K (26%; +84 K) with graphite, against 66 K. Those figures count as 650 °C the 2 that didn't grow below that, and the 7 that didn't decompose (1 with graphite)."], "members": [{"member": "Ir(100)", "note": "No temperature can be given in rev-vdW-DF2 and RPBE. With shared crowding, 798 K. As the precursor lands, a ligand already lets go of much of its hold on the metal, so its binding includes that, and its first barriers aren't those of the whole molecule. Whether a search finds such a form is partly chance, and can make similar precursors' binding differ by over 2 eV. The precursor's carbon has no sink in the model's main runs, so any that stays shuts the face, and limits the growth by assumption. A lack of deposition by the precursor alone, or a window's upper end, is therefore no sign that it's stable. In the other limit, if its carbon can also become graphite with no barrier, which may be too easy, the precursor alone first goes on depositing at 250 °C in rev-vdW-DF2. Only bare C atoms and chains become graphite, so any other fragments can jam the face, and delay that by over 100 K.", "r²SCAN+rVV10": 848.0, "optB88-vdW": 773.0}, {"member": "Ir(111)", "note": "No temperature can be given in rev-vdW-DF2, r²SCAN+rVV10, optB88-vdW and RPBE. As the precursor lands, a ligand already lets go of much of its hold on the metal, so its binding includes that, and its first barriers aren't those of the whole molecule. Whether a search finds such a form is partly chance, and can make similar precursors' binding differ by over 2 eV. The precursor's carbon has no sink in the model's main runs, so any that stays shuts the face, and limits the growth by assumption. A lack of deposition by the precursor alone, or a window's upper end, is therefore no sign that it's stable. In the other limit, if its carbon can also become graphite with no barrier, which may be too easy, the precursor alone first goes on depositing at 450 °C in rev-vdW-DF2. Only bare C atoms and chains become graphite, so any other fragments can jam the face, and delay that by over 100 K. Near or below the simulated amounts of O*, DFT's layers rebuild the face or react, so their saturation is unsure, and a real face may go on reacting."}, {"member": "Ir(211)", "note": "No temperature can be given in rev-vdW-DF2, r²SCAN+rVV10 and RPBE. In the model all sites are alike, and each fragment and top has the best place that was found, so on this face every site can act as the step's edge, and the terraces have no paths of their own. As the precursor lands, a ligand already lets go of much of its hold on the metal, so its binding includes that, and its first barriers aren't those of the whole molecule. Whether a search finds such a form is partly chance, and can make similar precursors' binding differ by over 2 eV. The precursor's carbon has no sink in the model's main runs, so any that stays shuts the face, and limits the growth by assumption. A lack of deposition by the precursor alone, or a window's upper end, is therefore no sign that it's stable. In the other limit, if its carbon can also become graphite with no barrier, which may be too easy, the precursor alone first goes on depositing at 425 °C in rev-vdW-DF2. Only bare C atoms and chains become graphite, so any other fragments can jam the face, and delay that by over 100 K. Near or below the simulated amounts of O*, DFT's layers rebuild the face or react, so their saturation is unsure, and a real face may go on reacting.", "optB88-vdW": 773.0}]}, {"quantity": "the lowest temperature at which one dose of the precursor by itself leaves a C atom a nm² in broken ligands, in K", "methods_and_checks": ["Our own mean-field simulations of thermal ALD on one face of the film, every 25 °C from 50 to 650 °C, with rate constants from plane-wave DFT: rev-vdW-DF2's structures and vibrations, and each functional's single points. Doses are 10 Pa of the precursor for 2 s and 100 Pa of each co-reactant for 10 s. optB88-vdW is close kin to rev-vdW-DF2, and RPBE has no dispersion, which can give a molecule a false barrier to landing. The model has only the film's own surface and buries free carbon only where a quantity says so, so it can miss the decomposition that ends a real window. It assumes that by-products never return, so that an uphill cycle can run, that a dose of Si or B limits itself, and that just one layer of a compound film can react in a cycle, and mixes freely. It also assumes that H and a co-reactant's own species don't crowd the precursor's, though in DFT's layers they do. Many windows rest on that, so a note gives rev-vdW-DF2's value with shared crowding where it differs. Each cycle has its own list of steps, whose choice can change a carbon-bearing precursor's growth hundreds of times, and decide whether there is any. A full layer can jam, since a step's products need their whole size in it, which can give a false lack of growth. Growth can be very sensitive to those sizes: making one residue 7% smaller cut one cycle's a hundredfold, and giving fragments that differ only in H their own sizes, in place of one, moved some onsets by over 200 K, in several functionals alike. Growth counts as the film's where it's near its composition, the precursor doesn't go on depositing with its residues, and no one foreign solid stays favoured, with over one atom a nm² of its foreign elements on the face, through all the doses (in unlimited growth, the precursor's) of the last cycle, or of most of the last ones where they swing. One usually is after some dose, so a real film may be impure. Growth doesn't count as self-limited where a longer dose of the precursor, or of a co-reactant with Al or Zn, was found to raise the deposit steeply, to several layers. All four functionals put every checked deposition from a halide, a carbonyl or RuO4 too far uphill, by about half of its enthalpy's mean size, so a lack of growth, or etching, may be false even where they agree. This model missed our pass mark against published processes (70% of each outcome right, and temperatures within 50 K, better than guessing their median and 75% in order). So did an earlier version, whose cases guided its changes. It ran at its own doses, on flat faces, and is fitted to no case, but wasn't built blind to any. Growth counted, self-limited or not, at any temperature that the paper tried, unless one foreign solid stayed favoured. The figures are rev-vdW-DF2's. Its new cases are too few for a pass. Of 6 processes that grew the metal, it grew it in 3, but all of those are just old cases with one more dose. In 6 that grew an oxide or a nitride, it grew no metal, but nothing else either. For 7 precursors, its temperatures of decomposition were a mean 219 K from the published ones (42% of the absolute temperature; +162 K with its sign), or 120 K (23%; +40 K) if their carbon can become graphite, against 85 K for guessing their median. Many of the published ones are only upper bounds, and one is disputed. On the old cases, which are no test of the changes, it grew the metal in 19 of the 24 that did (RPBE in 4, and rev-vdW-DF2 in 2 if every adsorbate crowds every other), and wrongly in 3 of the 11 that didn't. It was off by 78 K (16%; +58 K) in 18 lowest reported temperatures of growth, against 47 K for guessing, and by 267 K (50%; +255 K) in 8 of decomposition, or 126 K (24%; +37 K) with graphite, against 86 K. Temperatures outside 50 to 650 °C count as those ends, and without graphite 9 of the 15 precursors didn't decompose below 650 °C. Most of the processes that grew the metal burn the ligands of Ru, Rh or Ir, and none confirms the model's growth from a chloride, or of a silicide or an aluminide. The model also missed our pass mark on published processes for Co, Cu, Ni, Pt, W and four nitrides, with no silicide or aluminide among them. They were listed beforehand, but the model was then changed after runs on closely related cycles, and a few weren't calculated. In rev-vdW-DF2 it grew the metal in 13 of 15 that did (7 if every adsorbate crowds every other, and 4 in RPBE), though two of those were only a Cu precursor's own decomposition. The count stayed at 13 until more of nitrogen's steps were added, which made it 14, but that came after these results had been seen, so the gain is no test. It grew the metal in just 2 of 12 more that had been set aside as poorer tests. It grew a conducting nitride in 2 of 10 that did, and only from 450 °C. Of 28 that gave an oxide, another nitride or nothing, it wrongly grew the conductor in 11 (4 with that crowding), and nothing in 14. With O₂ or O₃ as the only co-reactant, all 12 processes of Co, Cu, Ni and W really gave oxides, but it gave the metal in 7. It was off by a mean 122 K (23% of the absolute temperature; +89 K with its sign) in 11 lowest reported temperatures of growth, most of all on the nitrides, against 79 K for guessing their median. In 11 temperatures of decomposition, many only bounds and none on Cu or Ni, it was off by 264 K (51%; +264 K), or 135 K (26%; +84 K) with graphite, against 66 K. Those figures count as 650 °C the 2 that didn't grow below that, and the 7 that didn't decompose (1 with graphite)."], "members": [{"member": "Ir(100)", "note": "Perhaps lower in rev-vdW-DF2, r²SCAN+rVV10 and optB88-vdW. As the precursor lands, a ligand already lets go of much of its hold on the metal, so its binding includes that, and its first barriers aren't those of the whole molecule. Whether a search finds such a form is partly chance, and can make similar precursors' binding differ by over 2 eV. The precursor's carbon has no sink in the model's main runs, so any that stays shuts the face, and limits the growth by assumption. A lack of deposition by the precursor alone, or a window's upper end, is therefore no sign that it's stable. In the other limit, if its carbon can also become graphite with no barrier, which may be too easy, the precursor alone first goes on depositing at 250 °C in rev-vdW-DF2. Only bare C atoms and chains become graphite, so any other fragments can jam the face, and delay that by over 100 K.", "rev-vdW-DF2": 323.0, "r²SCAN+rVV10": 323.0, "optB88-vdW": 323.0, "RPBE": 623.0}, {"member": "Ir(111)", "note": "Perhaps lower in rev-vdW-DF2, r²SCAN+rVV10 and optB88-vdW. With shared crowding, 373 K. As the precursor lands, a ligand already lets go of much of its hold on the metal, so its binding includes that, and its first barriers aren't those of the whole molecule. Whether a search finds such a form is partly chance, and can make similar precursors' binding differ by over 2 eV. The precursor's carbon has no sink in the model's main runs, so any that stays shuts the face, and limits the growth by assumption. A lack of deposition by the precursor alone, or a window's upper end, is therefore no sign that it's stable. In the other limit, if its carbon can also become graphite with no barrier, which may be too easy, the precursor alone first goes on depositing at 450 °C in rev-vdW-DF2. Only bare C atoms and chains become graphite, so any other fragments can jam the face, and delay that by over 100 K. Near or below the simulated amounts of O*, DFT's layers rebuild the face or react, so their saturation is unsure, and a real face may go on reacting.", "rev-vdW-DF2": 323.0, "r²SCAN+rVV10": 323.0, "optB88-vdW": 323.0, "RPBE": 598.0}, {"member": "Ir(211)", "note": "Perhaps lower in rev-vdW-DF2, r²SCAN+rVV10, optB88-vdW and RPBE. In the model all sites are alike, and each fragment and top has the best place that was found, so on this face every site can act as the step's edge, and the terraces have no paths of their own. As the precursor lands, a ligand already lets go of much of its hold on the metal, so its binding includes that, and its first barriers aren't those of the whole molecule. Whether a search finds such a form is partly chance, and can make similar precursors' binding differ by over 2 eV. The precursor's carbon has no sink in the model's main runs, so any that stays shuts the face, and limits the growth by assumption. A lack of deposition by the precursor alone, or a window's upper end, is therefore no sign that it's stable. In the other limit, if its carbon can also become graphite with no barrier, which may be too easy, the precursor alone first goes on depositing at 425 °C in rev-vdW-DF2. Only bare C atoms and chains become graphite, so any other fragments can jam the face, and delay that by over 100 K. Near or below the simulated amounts of O*, DFT's layers rebuild the face or react, so their saturation is unsure, and a real face may go on reacting.", "rev-vdW-DF2": 323.0, "r²SCAN+rVV10": 323.0, "optB88-vdW": 323.0, "RPBE": 323.0}], "agreement": {"margin": 25.0, "all methods but RPBE": {"on_each_member's_sign": {"agree": 3, "disagree": 0}, "on_each_pair's_order": {"agree": 0, "disagree": 0, "too_close_to_tell": 3}}, "all methods": {"on_each_member's_sign": {"agree": 3, "disagree": 0}, "on_each_pair's_order": {"agree": 0, "disagree": 0, "too_close_to_tell": 3}}, "r²SCAN+rVV10 against rev-vdW-DF2": {"on_each_member's_sign": {"agree": 3, "disagree": 0}, "on_each_pair's_order": {"agree": 0, "disagree": 0, "too_close_to_tell": 3}, "mean_difference": 0.0, "mean_absolute_difference_as_percent_of_the_mean_size": 0.0, "mean_absolute_difference_in_changes_between_members_as_percent_of_their_mean_size": null}, "optB88-vdW against rev-vdW-DF2": {"on_each_member's_sign": {"agree": 3, "disagree": 0}, "on_each_pair's_order": {"agree": 0, "disagree": 0, "too_close_to_tell": 3}, "mean_difference": 0.0, "mean_absolute_difference_as_percent_of_the_mean_size": 0.0, "mean_absolute_difference_in_changes_between_members_as_percent_of_their_mean_size": null}, "RPBE against rev-vdW-DF2": {"on_each_member's_sign": {"agree": 3, "disagree": 0}, "on_each_pair's_order": {"agree": 0, "disagree": 0, "too_close_to_tell": 3}, "mean_difference": 192.0, "mean_absolute_difference_as_percent_of_the_mean_size": 59.3, "mean_absolute_difference_in_changes_between_members_as_percent_of_their_mean_size": null}}}, {"quantity": "the lowest temperature at which the precursor by itself goes on depositing if its carbon can also become graphite with no barrier, in K", "methods_and_checks": ["Our own mean-field simulations of thermal ALD on one face of the film, every 25 °C from 50 to 650 °C, with rate constants from plane-wave DFT: rev-vdW-DF2's structures and vibrations, and each functional's single points. Doses are 10 Pa of the precursor for 2 s and 100 Pa of each co-reactant for 10 s. optB88-vdW is close kin to rev-vdW-DF2, and RPBE has no dispersion, which can give a molecule a false barrier to landing. The model has only the film's own surface and buries free carbon only where a quantity says so, so it can miss the decomposition that ends a real window. It assumes that by-products never return, so that an uphill cycle can run, that a dose of Si or B limits itself, and that just one layer of a compound film can react in a cycle, and mixes freely. It also assumes that H and a co-reactant's own species don't crowd the precursor's, though in DFT's layers they do. Many windows rest on that, so a note gives rev-vdW-DF2's value with shared crowding where it differs. Each cycle has its own list of steps, whose choice can change a carbon-bearing precursor's growth hundreds of times, and decide whether there is any. A full layer can jam, since a step's products need their whole size in it, which can give a false lack of growth. Growth can be very sensitive to those sizes: making one residue 7% smaller cut one cycle's a hundredfold, and giving fragments that differ only in H their own sizes, in place of one, moved some onsets by over 200 K, in several functionals alike. Growth counts as the film's where it's near its composition, the precursor doesn't go on depositing with its residues, and no one foreign solid stays favoured, with over one atom a nm² of its foreign elements on the face, through all the doses (in unlimited growth, the precursor's) of the last cycle, or of most of the last ones where they swing. One usually is after some dose, so a real film may be impure. Growth doesn't count as self-limited where a longer dose of the precursor, or of a co-reactant with Al or Zn, was found to raise the deposit steeply, to several layers. All four functionals put every checked deposition from a halide, a carbonyl or RuO4 too far uphill, by about half of its enthalpy's mean size, so a lack of growth, or etching, may be false even where they agree. This model missed our pass mark against published processes (70% of each outcome right, and temperatures within 50 K, better than guessing their median and 75% in order). So did an earlier version, whose cases guided its changes. It ran at its own doses, on flat faces, and is fitted to no case, but wasn't built blind to any. Growth counted, self-limited or not, at any temperature that the paper tried, unless one foreign solid stayed favoured. The figures are rev-vdW-DF2's. Its new cases are too few for a pass. Of 6 processes that grew the metal, it grew it in 3, but all of those are just old cases with one more dose. In 6 that grew an oxide or a nitride, it grew no metal, but nothing else either. For 7 precursors, its temperatures of decomposition were a mean 219 K from the published ones (42% of the absolute temperature; +162 K with its sign), or 120 K (23%; +40 K) if their carbon can become graphite, against 85 K for guessing their median. Many of the published ones are only upper bounds, and one is disputed. On the old cases, which are no test of the changes, it grew the metal in 19 of the 24 that did (RPBE in 4, and rev-vdW-DF2 in 2 if every adsorbate crowds every other), and wrongly in 3 of the 11 that didn't. It was off by 78 K (16%; +58 K) in 18 lowest reported temperatures of growth, against 47 K for guessing, and by 267 K (50%; +255 K) in 8 of decomposition, or 126 K (24%; +37 K) with graphite, against 86 K. Temperatures outside 50 to 650 °C count as those ends, and without graphite 9 of the 15 precursors didn't decompose below 650 °C. Most of the processes that grew the metal burn the ligands of Ru, Rh or Ir, and none confirms the model's growth from a chloride, or of a silicide or an aluminide. The model also missed our pass mark on published processes for Co, Cu, Ni, Pt, W and four nitrides, with no silicide or aluminide among them. They were listed beforehand, but the model was then changed after runs on closely related cycles, and a few weren't calculated. In rev-vdW-DF2 it grew the metal in 13 of 15 that did (7 if every adsorbate crowds every other, and 4 in RPBE), though two of those were only a Cu precursor's own decomposition. The count stayed at 13 until more of nitrogen's steps were added, which made it 14, but that came after these results had been seen, so the gain is no test. It grew the metal in just 2 of 12 more that had been set aside as poorer tests. It grew a conducting nitride in 2 of 10 that did, and only from 450 °C. Of 28 that gave an oxide, another nitride or nothing, it wrongly grew the conductor in 11 (4 with that crowding), and nothing in 14. With O₂ or O₃ as the only co-reactant, all 12 processes of Co, Cu, Ni and W really gave oxides, but it gave the metal in 7. It was off by a mean 122 K (23% of the absolute temperature; +89 K with its sign) in 11 lowest reported temperatures of growth, most of all on the nitrides, against 79 K for guessing their median. In 11 temperatures of decomposition, many only bounds and none on Cu or Ni, it was off by 264 K (51%; +264 K), or 135 K (26%; +84 K) with graphite, against 66 K. Those figures count as 650 °C the 2 that didn't grow below that, and the 7 that didn't decompose (1 with graphite)."], "members": [{"member": "Ir(100)", "note": "With shared crowding, 573 K. As the precursor lands, a ligand already lets go of much of its hold on the metal, so its binding includes that, and its first barriers aren't those of the whole molecule. Whether a search finds such a form is partly chance, and can make similar precursors' binding differ by over 2 eV. The precursor's carbon has no sink in the model's main runs, so any that stays shuts the face, and limits the growth by assumption. A lack of deposition by the precursor alone, or a window's upper end, is therefore no sign that it's stable. In the other limit, if its carbon can also become graphite with no barrier, which may be too easy, the precursor alone first goes on depositing at 250 °C in rev-vdW-DF2. Only bare C atoms and chains become graphite, so any other fragments can jam the face, and delay that by over 100 K.", "rev-vdW-DF2": 523.0, "r²SCAN+rVV10": 523.0, "optB88-vdW": 623.0, "RPBE": 598.0}, {"member": "Ir(111)", "note": "As the precursor lands, a ligand already lets go of much of its hold on the metal, so its binding includes that, and its first barriers aren't those of the whole molecule. Whether a search finds such a form is partly chance, and can make similar precursors' binding differ by over 2 eV. The precursor's carbon has no sink in the model's main runs, so any that stays shuts the face, and limits the growth by assumption. A lack of deposition by the precursor alone, or a window's upper end, is therefore no sign that it's stable. In the other limit, if its carbon can also become graphite with no barrier, which may be too easy, the precursor alone first goes on depositing at 450 °C in rev-vdW-DF2. Only bare C atoms and chains become graphite, so any other fragments can jam the face, and delay that by over 100 K. Near or below the simulated amounts of O*, DFT's layers rebuild the face or react, so their saturation is unsure, and a real face may go on reacting.", "rev-vdW-DF2": 723.0, "r²SCAN+rVV10": 748.0, "optB88-vdW": 723.0, "RPBE": 673.0}, {"member": "Ir(211)", "note": "In the model all sites are alike, and each fragment and top has the best place that was found, so on this face every site can act as the step's edge, and the terraces have no paths of their own. As the precursor lands, a ligand already lets go of much of its hold on the metal, so its binding includes that, and its first barriers aren't those of the whole molecule. Whether a search finds such a form is partly chance, and can make similar precursors' binding differ by over 2 eV. The precursor's carbon has no sink in the model's main runs, so any that stays shuts the face, and limits the growth by assumption. A lack of deposition by the precursor alone, or a window's upper end, is therefore no sign that it's stable. In the other limit, if its carbon can also become graphite with no barrier, which may be too easy, the precursor alone first goes on depositing at 425 °C in rev-vdW-DF2. Only bare C atoms and chains become graphite, so any other fragments can jam the face, and delay that by over 100 K. Near or below the simulated amounts of O*, DFT's layers rebuild the face or react, so their saturation is unsure, and a real face may go on reacting.", "rev-vdW-DF2": 698.0, "r²SCAN+rVV10": 698.0, "optB88-vdW": 698.0, "RPBE": 648.0}], "agreement": {"margin": 25.0, "all methods but RPBE": {"on_each_member's_sign": {"agree": 3, "disagree": 0}, "on_each_pair's_order": {"agree": 2, "disagree": 0, "too_close_to_tell": 1}}, "all methods": {"on_each_member's_sign": {"agree": 3, "disagree": 0}, "on_each_pair's_order": {"agree": 2, "disagree": 0, "too_close_to_tell": 1}}, "r²SCAN+rVV10 against rev-vdW-DF2": {"on_each_member's_sign": {"agree": 3, "disagree": 0}, "on_each_pair's_order": {"agree": 2, "disagree": 0, "too_close_to_tell": 1}, "mean_difference": 8.33, "mean_absolute_difference_as_percent_of_the_mean_size": 1.3, "mean_absolute_difference_in_changes_between_members_as_percent_of_their_mean_size": 12.5}, "optB88-vdW against rev-vdW-DF2": {"on_each_member's_sign": {"agree": 3, "disagree": 0}, "on_each_pair's_order": {"agree": 2, "disagree": 0, "too_close_to_tell": 1}, "mean_difference": 33.3, "mean_absolute_difference_as_percent_of_the_mean_size": 5.1, "mean_absolute_difference_in_changes_between_members_as_percent_of_their_mean_size": 50.0}, "RPBE against rev-vdW-DF2": {"on_each_member's_sign": {"agree": 3, "disagree": 0}, "on_each_pair's_order": {"agree": 2, "disagree": 0, "too_close_to_tell": 1}, "mean_difference": -8.33, "mean_absolute_difference_as_percent_of_the_mean_size": 9.0, "mean_absolute_difference_in_changes_between_members_as_percent_of_their_mean_size": 62.5}}}, {"quantity": "the width of the film's window of self-limited growth up to 400 °C, in K (25 for each temperature in it)", "methods_and_checks": ["Our own mean-field simulations of thermal ALD on one face of the film, every 25 °C from 50 to 650 °C, with rate constants from plane-wave DFT: rev-vdW-DF2's structures and vibrations, and each functional's single points. Doses are 10 Pa of the precursor for 2 s and 100 Pa of each co-reactant for 10 s. optB88-vdW is close kin to rev-vdW-DF2, and RPBE has no dispersion, which can give a molecule a false barrier to landing. The model has only the film's own surface and buries free carbon only where a quantity says so, so it can miss the decomposition that ends a real window. It assumes that by-products never return, so that an uphill cycle can run, that a dose of Si or B limits itself, and that just one layer of a compound film can react in a cycle, and mixes freely. It also assumes that H and a co-reactant's own species don't crowd the precursor's, though in DFT's layers they do. Many windows rest on that, so a note gives rev-vdW-DF2's value with shared crowding where it differs. Each cycle has its own list of steps, whose choice can change a carbon-bearing precursor's growth hundreds of times, and decide whether there is any. A full layer can jam, since a step's products need their whole size in it, which can give a false lack of growth. Growth can be very sensitive to those sizes: making one residue 7% smaller cut one cycle's a hundredfold, and giving fragments that differ only in H their own sizes, in place of one, moved some onsets by over 200 K, in several functionals alike. Growth counts as the film's where it's near its composition, the precursor doesn't go on depositing with its residues, and no one foreign solid stays favoured, with over one atom a nm² of its foreign elements on the face, through all the doses (in unlimited growth, the precursor's) of the last cycle, or of most of the last ones where they swing. One usually is after some dose, so a real film may be impure. Growth doesn't count as self-limited where a longer dose of the precursor, or of a co-reactant with Al or Zn, was found to raise the deposit steeply, to several layers. All four functionals put every checked deposition from a halide, a carbonyl or RuO4 too far uphill, by about half of its enthalpy's mean size, so a lack of growth, or etching, may be false even where they agree. This model missed our pass mark against published processes (70% of each outcome right, and temperatures within 50 K, better than guessing their median and 75% in order). So did an earlier version, whose cases guided its changes. It ran at its own doses, on flat faces, and is fitted to no case, but wasn't built blind to any. Growth counted, self-limited or not, at any temperature that the paper tried, unless one foreign solid stayed favoured. The figures are rev-vdW-DF2's. Its new cases are too few for a pass. Of 6 processes that grew the metal, it grew it in 3, but all of those are just old cases with one more dose. In 6 that grew an oxide or a nitride, it grew no metal, but nothing else either. For 7 precursors, its temperatures of decomposition were a mean 219 K from the published ones (42% of the absolute temperature; +162 K with its sign), or 120 K (23%; +40 K) if their carbon can become graphite, against 85 K for guessing their median. Many of the published ones are only upper bounds, and one is disputed. On the old cases, which are no test of the changes, it grew the metal in 19 of the 24 that did (RPBE in 4, and rev-vdW-DF2 in 2 if every adsorbate crowds every other), and wrongly in 3 of the 11 that didn't. It was off by 78 K (16%; +58 K) in 18 lowest reported temperatures of growth, against 47 K for guessing, and by 267 K (50%; +255 K) in 8 of decomposition, or 126 K (24%; +37 K) with graphite, against 86 K. Temperatures outside 50 to 650 °C count as those ends, and without graphite 9 of the 15 precursors didn't decompose below 650 °C. Most of the processes that grew the metal burn the ligands of Ru, Rh or Ir, and none confirms the model's growth from a chloride, or of a silicide or an aluminide. The model also missed our pass mark on published processes for Co, Cu, Ni, Pt, W and four nitrides, with no silicide or aluminide among them. They were listed beforehand, but the model was then changed after runs on closely related cycles, and a few weren't calculated. In rev-vdW-DF2 it grew the metal in 13 of 15 that did (7 if every adsorbate crowds every other, and 4 in RPBE), though two of those were only a Cu precursor's own decomposition. The count stayed at 13 until more of nitrogen's steps were added, which made it 14, but that came after these results had been seen, so the gain is no test. It grew the metal in just 2 of 12 more that had been set aside as poorer tests. It grew a conducting nitride in 2 of 10 that did, and only from 450 °C. Of 28 that gave an oxide, another nitride or nothing, it wrongly grew the conductor in 11 (4 with that crowding), and nothing in 14. With O₂ or O₃ as the only co-reactant, all 12 processes of Co, Cu, Ni and W really gave oxides, but it gave the metal in 7. It was off by a mean 122 K (23% of the absolute temperature; +89 K with its sign) in 11 lowest reported temperatures of growth, most of all on the nitrides, against 79 K for guessing their median. In 11 temperatures of decomposition, many only bounds and none on Cu or Ni, it was off by 264 K (51%; +264 K), or 135 K (26%; +84 K) with graphite, against 66 K. Those figures count as 650 °C the 2 that didn't grow below that, and the 7 that didn't decompose (1 with graphite)."], "members": [{"member": "Ir(100)", "note": "With shared crowding, 0 K. The precursor's own deposition leaves 175 K of rev-vdW-DF2's window if its carbon can also become graphite with no barrier. At 225 °C rev-vdW-DF2 favours solid C after IrCp(CO)2, by 1.08 eV an atom; and IrO2 after O3, by 0.49 eV an atom. The model keeps such atoms on top, for another dose to remove, so a real film may be less pure, or that solid. As the precursor lands, a ligand already lets go of much of its hold on the metal, so its binding includes that, and its first barriers aren't those of the whole molecule. Whether a search finds such a form is partly chance, and can make similar precursors' binding differ by over 2 eV. The precursor's carbon has no sink in the model's main runs, so any that stays shuts the face, and limits the growth by assumption. A lack of deposition by the precursor alone, or a window's upper end, is therefore no sign that it's stable. In the other limit, if its carbon can also become graphite with no barrier, which may be too easy, the precursor alone first goes on depositing at 250 °C in rev-vdW-DF2. Only bare C atoms and chains become graphite, so any other fragments can jam the face, and delay that by over 100 K. IrO2 or IrO3 leaves as fast as its vapour pressure in the model allows at 325 to 650 °C in rev-vdW-DF2; 500 to 650 °C in r²SCAN+rVV10; 350 to 650 °C in optB88-vdW. That rate is an upper bound, and the pressure can be several powers of ten off, so any etching, onset or end of growth there is unsure. Up to 400 °C the film is etched as IrO3 in only some functionals (400 °C in rev-vdW-DF2; 50 to 400 °C in RPBE), so that may be their error. At 50 °C that gas's vapour pressure is about 1e-21 Pa in rev-vdW-DF2, 1e-30 Pa in r²SCAN+rVV10, 1e-22 Pa in optB88-vdW and 1e2 Pa in RPBE.", "rev-vdW-DF2": 325.0, "r²SCAN+rVV10": 325.0, "optB88-vdW": 350.0, "RPBE": 0.0}, {"member": "Ir(111)", "note": "With shared crowding, 25 K. At 350 °C rev-vdW-DF2 favours solid C after IrCp(CO)2, by 1.12 eV an atom; and IrO2 after O3, by 0.95 eV an atom. The model keeps such atoms on top, for another dose to remove, so a real film may be less pure, or that solid. As the precursor lands, a ligand already lets go of much of its hold on the metal, so its binding includes that, and its first barriers aren't those of the whole molecule. Whether a search finds such a form is partly chance, and can make similar precursors' binding differ by over 2 eV. The precursor's carbon has no sink in the model's main runs, so any that stays shuts the face, and limits the growth by assumption. A lack of deposition by the precursor alone, or a window's upper end, is therefore no sign that it's stable. In the other limit, if its carbon can also become graphite with no barrier, which may be too easy, the precursor alone first goes on depositing at 450 °C in rev-vdW-DF2. Only bare C atoms and chains become graphite, so any other fragments can jam the face, and delay that by over 100 K. IrO2 or IrO3 leaves as fast as its vapour pressure in the model allows at 325 to 350 and 425 to 650 °C in rev-vdW-DF2; 500 to 650 °C in r²SCAN+rVV10; 325 to 650 °C in optB88-vdW. That rate is an upper bound, and the pressure can be several powers of ten off, so any etching, onset or end of growth there is unsure. Up to 400 °C the film is etched as IrO3 in only some functionals (50 to 400 °C in RPBE), so that may be their error. At 50 °C that gas's vapour pressure is about 1e-21 Pa in rev-vdW-DF2, 1e-30 Pa in r²SCAN+rVV10, 1e-22 Pa in optB88-vdW and 1e2 Pa in RPBE. Near or below the simulated amounts of O*, DFT's layers rebuild the face or react, so their saturation is unsure, and a real face may go on reacting.", "rev-vdW-DF2": 150.0, "r²SCAN+rVV10": 125.0, "optB88-vdW": 125.0, "RPBE": 0.0}, {"member": "Ir(211)", "note": "With shared crowding, 0 K. At 375 °C rev-vdW-DF2 favours solid C after IrCp(CO)2, by 0.92 eV an atom; and IrO2 after O3, by 0.92 eV an atom. The model keeps such atoms on top, for another dose to remove, so a real film may be less pure, or that solid. In the model all sites are alike, and each fragment and top has the best place that was found, so on this face every site can act as the step's edge, and the terraces have no paths of their own. As the precursor lands, a ligand already lets go of much of its hold on the metal, so its binding includes that, and its first barriers aren't those of the whole molecule. Whether a search finds such a form is partly chance, and can make similar precursors' binding differ by over 2 eV. The precursor's carbon has no sink in the model's main runs, so any that stays shuts the face, and limits the growth by assumption. A lack of deposition by the precursor alone, or a window's upper end, is therefore no sign that it's stable. In the other limit, if its carbon can also become graphite with no barrier, which may be too easy, the precursor alone first goes on depositing at 425 °C in rev-vdW-DF2. Only bare C atoms and chains become graphite, so any other fragments can jam the face, and delay that by over 100 K. IrO2 or IrO3 leaves as fast as its vapour pressure in the model allows at 325 and 400 to 650 °C in rev-vdW-DF2; 500 to 650 °C in r²SCAN+rVV10; 325 to 650 °C in optB88-vdW; 75 °C in RPBE. That rate is an upper bound, and the pressure can be several powers of ten off, so any etching, onset or end of growth there is unsure. At 225 to 250 °C in optB88-vdW the cycles don't settle, but swing, and their mean is given. Such swings need the model's uniform layer, and may not be real. Up to 400 °C the film is etched as IrO3 in only some functionals (50 to 400 °C in RPBE), so that may be their error. At 50 °C that gas's vapour pressure is about 1e-21 Pa in rev-vdW-DF2, 1e-30 Pa in r²SCAN+rVV10, 1e-22 Pa in optB88-vdW and 1e2 Pa in RPBE. In rev-vdW-DF2 at 50 to 100 and 175 to 475 °C the cycles leave over 1.5 units of adsorbed oxide on each nm². It's crowded by its footprint, a rough rule on which the growth can depend strongly. Near or below the simulated amounts of O*, DFT's layers rebuild the face or react, so their saturation is unsure, and a real face may go on reacting.", "rev-vdW-DF2": 100.0, "r²SCAN+rVV10": 25.0, "optB88-vdW": 175.0, "RPBE": 0.0}], "agreement": {"margin": 25.0, "all methods but RPBE": {"on_each_member's_sign": {"agree": 2, "disagree": 0, "too_close_to_tell": 1}, "on_each_pair's_order": {"agree": 2, "disagree": 1}}, "all methods": {"on_each_member's_sign": {"agree": 0, "disagree": 0, "too_close_to_tell": 3}, "on_each_pair's_order": {"agree": 0, "disagree": 1, "too_close_to_tell": 2}}, "r²SCAN+rVV10 against rev-vdW-DF2": {"on_each_member's_sign": {"agree": 2, "disagree": 0, "too_close_to_tell": 1}, "on_each_pair's_order": {"agree": 3, "disagree": 0}, "mean_difference": -33.3, "mean_absolute_difference_as_percent_of_the_mean_size": 17.4, "mean_absolute_difference_in_changes_between_members_as_percent_of_their_mean_size": 33.3}, "optB88-vdW against rev-vdW-DF2": {"on_each_member's_sign": {"agree": 3, "disagree": 0}, "on_each_pair's_order": {"agree": 2, "disagree": 1}, "mean_difference": 25.0, "mean_absolute_difference_as_percent_of_the_mean_size": 21.7, "mean_absolute_difference_in_changes_between_members_as_percent_of_their_mean_size": 44.4}, "RPBE against rev-vdW-DF2": {"on_each_member's_sign": {"agree": 0, "disagree": 0, "too_close_to_tell": 3}, "on_each_pair's_order": {"agree": 0, "disagree": 0, "too_close_to_tell": 3}, "mean_difference": -192.0, "mean_absolute_difference_as_percent_of_the_mean_size": 100.0, "mean_absolute_difference_in_changes_between_members_as_percent_of_their_mean_size": 100.0}}}]}